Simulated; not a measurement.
{"formula": "BiRhO3", "space_group": "Cmcm", "property": "effective masses", "method": {"name": "r²SCAN without spin–orbit coupling or phonons, as the bare bands' conductivity masses, averaged over each edge's carriers at 300 K", "program": "The DFT code and BoltzTraP2 26.3.1", "known_error": "We have no test on the edges of a gap that may lie between d levels, whose masses depend strongly on the functional."}, "notes": ["A carrier's mass is the harmonic mean over directions.", "The distance to the next band is the least at one k-point, among the states within 0.1 eV of the edge.", "Spin–orbit coupling on its heavy atoms can change the masses markedly.", "Coordinates of k are in the reciprocal axes of the conventional cell."], "caution": "Some of these results are doubtful; see the notes after them.", "structure": {"cell": {"a": 3.274, "b": 9.931, "c": 7.494}, "sites": [["Bi", "4c", 0, 0.2615, 0.25], ["Rh", "4a", 0, 0, 0], ["O", "4c", 0, 0.9196, 0.25], ["O", "8f", 0, 0.3715, 0.5292]], "relaxed_in": "r²SCAN", "starting_structure": "a guess, made by putting other elements into another crystal's structure, and relaxing or resizing it with learned potentials"}, "values": {"electron_mass_mₑ": 0.71, "electron_masses_by_direction_mₑ": {"along a": 0.58, "along b": 0.74, "along c": 0.85}, "electron_density_of_states_mass_mₑ": 1.8, "effective_density_of_conduction_states_at_300_K_per_cm3": 5.9e+19, "conduction_bottom_at": "near k = (0.35, 1, 0.23)", "distance_to_the_next_conduction_band_eV": 0.14, "hole_mass_mₑ": 1.6, "hole_masses_by_direction_mₑ": {"along a": 1.0, "along b": 1.6, "along c": 3.3}, "hole_density_of_states_mass_mₑ": 2.9, "effective_density_of_valence_states_at_300_K_per_cm3": 1.3e+20, "valence_top_at": "near k = (0.37, 0.01, 0.01)", "distance_to_the_next_valence_band_eV": 0.36}, "ground_state": {"method": "r²SCAN", "program": "dft", "energy_above_hull_meV_per_atom": 1, "magnetic_order": "none"}, "notes_on_the_results": {"notes": ["HSE06 puts the valence top at zone-boundary point k = (0, 1, 0), so the holes' masses may differ from these.", "The gap of these bands, 0.78 eV, is well under HSE06's with spin–orbit coupling, 1.90, but HSE06 can overstate the gaps of such compounds, so either may be the nearer.", "The remaining notes are on the crystal's structure and ground state.", "In our tests on compounds of Rh, Ir, Pd, Pt or Au with oxygen or a halogen, so narrow a gap in r²SCAN was typically 45 to 65% narrower than HSE06's, which may itself be too wide."]}, "run_times": {"this_property": ["r²SCAN single point with band energies, 3 runs (10 atoms, 240 k-points): from 7 s (bands at 2 k-points) to 9 s (bands at 79 k-points) on 4 vCPUs (AMD EPYC), summing to 25 s.", "r²SCAN single point with band energies, 4 runs (10 atoms, 240 k-points): from 8 s (bands at 288 k-points) to 10 s (bands at 320 k-points) on 16 vCPUs (AMD EPYC), summing to 35 s.", "BoltzTraP2, band interpolation and Boltzmann transport (10 atoms, 5 bands, 674 irreducible k-points): 29 s on 4 vCPUs (AMD EPYC).", "Together these used 13 vCPU-minutes."]}}